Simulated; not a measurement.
{"formula": "Ba4MgIr3O12", "space_group": "R-3m", "property": "altermagnetism and spin splitting", "method": {"name": "r²SCAN", "program": "dft", "known_error": "Its classing of a given order agreed with a second analysis for all 137 antiferromagnets in our tests, so it is as sure as the calculated order and structure."}, "notes": ["These values belong to the calculated collinear order, which may well not be the real one, and another order would have others.", "The values leave out spin–orbit coupling.", "The remaining notes are on the crystal's structure and ground state.", "Without a U, r²SCAN can turn an insulating oxide or halide with moments into a metal.", "The magnetic orders were compared without spin–orbit coupling, which is strong on Ir, and can change which is lowest.", "r²SCAN can give a metal moments that are too large, or that the real one lacks, and can choose the wrong order."], "caution": "The crystal's structure or ground state is in some doubt; see the notes after the results.", "structure": {"cell": {"a": 5.772, "c": 28.816}, "sites": [["Ba", "6c", 0, 0, 0.1242], ["Ba", "6c", 0, 0, 0.2905], ["Mg", "3a", 0, 0, 0], ["Ir", "3b", 0, 0, 0.5], ["Ir", "6c", 0, 0, 0.4111], ["O", "18h", 0.1569, 0.8431, 0.4559], ["O", "18h", 0.1617, 0.8383, 0.6257]], "relaxed_in": "r²SCAN", "starting_structure": "a guess, made by putting other elements into another crystal's structure, and relaxing or resizing it with learned potentials"}, "values": {"is_altermagnet": false, "largest_spin_moment_within_a_sphere_μB": 0.65}, "ground_state": {"method": "r²SCAN", "program": "dft", "energy_above_hull_meV_per_atom": 0, "magnetic_order": "antiferromagnetic"}, "notes_on_the_results": {"notes": ["In the calculated order, spins are opposed in all of the Ir2–Ir2 pairs at 5.13 Å and in all at 5.58 Å. An element's sites are numbered as they come in the structure. The real crystal's pattern can be another.", "It isn't an altermagnet, since an inversion takes one spin's atoms to the other's, which makes the two spins' bands the same at every k-point. None of the orders that were searched is one.", "The remaining notes are on the crystal's structure and ground state.", "The Ir ions lie on a symmetry axis and, by a rough count from the net moment, may have their d level partly filled. Uniform strains that split it led to no clearly lower state, but no run started from a Jahn–Teller distortion that alternates from ion to ion. So r²SCAN could have missed a gap that needs such a distortion, or an order of the orbitals or charges."]}}